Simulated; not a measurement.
{"formula": "Rb3ReF8", "space_group": "P6_3mc", "property": "magnetic ground state among collinear orders", "method": {"name": "r²SCAN", "program": "dft", "known_error": "On insulators without a U in our tests, it told rightly whether a magnet has a net moment or is an antiferromagnet in 124 of 135, missed measured ordered moments by 0.4 μB on average, and gave an order to 9 of 22 that really have none. Its competing phases and elements may have used any of our builds. Put on one zero, their energies agreed within 0.13 meV per atom in nine of ten, but about one magnetic run in fifty ended in another state."}, "notes": ["The moments are spins alone, and a site's is that within a sphere whose radius is about 0.4 of its atom's shortest bond. That holds only a third to three quarters of a 4d or 5d ion's spin.", "A label such as F2 counts that element's sites, in the structure's order.", "The values with spin–orbit coupling rest on a further run, with no atom moved and the spins started along c. All the others leave it out.", "With spin–orbit coupling a gap in r²SCAN is usually too narrow, so it needn't be nearer the real one than the gap without.", "The magnetic orders were compared without spin–orbit coupling, which is strong on Re, and can change which is lowest."], "caution": "Some of these results are doubtful; see the notes after them.", "values": {"magnetic_order": "ferromagnetic", "kind_of_order_is_decided_in_this_method": false, "net_moment_μB_per_formula_unit": 2.0, "magnetisation_T": 0.11, "site_moments_μB": {"Re": 0.97, "F2": 0.03, "F3": 0.05, "F4": 0.04}, "with_spin_orbit": {"sizes_of_spin_moments_μB": {"Re": 0.96}, "net_spin_moment_μB_per_formula_unit": 1.97}, "without_it_on_the_same_k_points": {"sizes_of_spin_moments_μB": {"Re": 0.97}, "net_spin_moment_μB_per_formula_unit": 2.0}, "list_of_orders": [{"order": "spins opposed in half of the Re–Re pairs at 5.92 Å", "energy_meV_per_magnetic_atom": 0.0}, {"order": "spins opposed in 1/3 of the Re–Re pairs at 5.92 Å", "energy_meV_per_magnetic_atom": 0.0}, {"order": "parallel spins", "energy_meV_per_magnetic_atom": 0}, {"order": "spins opposed in 2/3 of the Re–Re pairs at 5.92 Å", "energy_meV_per_magnetic_atom": 0.0}, {"order": "spins opposed in all of the Re–Re pairs at 5.92 Å", "energy_meV_per_magnetic_atom": 0.1}]}, "structure": {"cell": {"a": 8.535, "c": 6.55}, "sites": [["Rb", "6c", 0.1559, 0.8441, 0], ["Re", "2b", "1/3", "2/3", 0.4924], ["F", "2a", 0, 0, 0.2551], ["F", "2b", "1/3", "2/3", 0.7895], ["F", "6c", 0.2059, 0.7941, 0.5758], ["F", "6c", 0.4345, 0.5655, 0.3045]], "relaxed_in": "r²SCAN", "starting_structure": "a guess, made by putting other elements into another crystal's structure, and relaxing or resizing it with learned potentials"}, "ground_state": {"method": "r²SCAN", "program": "dft", "energy_above_hull_meV_per_atom": 0}, "notes_on_the_results": {"notes": ["By their coarse meshes of k-points, the list's energies can be several meV off.", "The lowest orders that were compared lie within 1 meV per magnetic atom of each other, so in this method the crystal would order only below about 10 K, if at all, unless other pairs of spins couple more strongly.", "Learned potentials relaxed some other structures of this formula and put them higher, and DFT didn't calculate them, so one may still be lower.", "The magnetic order is undecided, since the lowest states are too close to rank with confidence. One of them has opposed spins and no net moment, and the values are for another.", "This is the lowest state found from six collinear starts. The list's distances and energies, per Re, are from rougher runs with fewer k-points, on the structure relaxed from parallel spins. The list leaves out the state without moments, which lies at +1138.", "Without a U, the gap in r²SCAN of a compound with moments on an open d shell can be several times too narrow."]}}